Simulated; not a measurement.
{"series": "OH replaced by Br, on AlN(0001), with OH on three in four of the top Al atoms and H₂O on the rest", "what_changes": "the coverage", "about": "These values are gathered from the members' own records, and the series may have further members that aren't given here. A pair of members is compared in the methods that have both. The methods disagree on it if two put it in opposite orders, each by more than any stated margin, and it's otherwise too close to tell if one is within that margin. Signs are counted likewise. A percentage is null where the mean size is within the margin. Agreement between methods doesn't show that they're right.", "quantities": [{"quantity": "the mean energy of OH(surface) + HBr(g) → Br(surface) + H₂O(g), in eV"}, {"quantity": "the rise of the vacuum level over the slab's inside, in eV", "methods_and_checks": ["r²SCAN+rVV10, on the lowest structures that a search on learned potentials and DFT's relaxations found. A mean or a change counts from the starting surface. RPBE, rev-vdW-DF2 and HSE06 are single points on the r²SCAN+rVV10 structures and lattice, and of those only rev-vdW-DF2 has dispersion. The cell keeps the untreated lattice, so a modified layer can be strained. Energies have no zero-point, thermal or spin–orbit terms, and none is a barrier. These values haven't been checked against measurements. A rebuilt layer's shift of levels depends on the structure that its search ended in, which all the methods share. In 76 such layers a second search moved it by a mean 22% (0.24 eV) in r²SCAN+rVV10, and by up to 2 eV, with a change of sign. It moved 78 plain overlayers' shifts by a mean 4%, and seven of those by 0.05 to 0.5 eV."], "members": [{"member": "1.0 per nm², or 1/12 for each (1×1) cell of the unreconstructed face", "note": "Its own record lists a doubt.", "RPBE": 0.73, "rev-vdW-DF2": 0.71}, {"member": "3.0 per nm², or 1/4 for each (1×1) cell of the unreconstructed face", "note": "Its own record lists a doubt.", "RPBE": 1.47, "rev-vdW-DF2": 1.43}, {"member": "6.0 per nm², or 1/2 for each (1×1) cell of the unreconstructed face", "note": "Its own record lists a doubt.", "RPBE": 1.8, "rev-vdW-DF2": 1.76, "HSE06": 1.88}, {"member": "9.0 per nm², or 3/4 for each (1×1) cell of the unreconstructed face", "note": "Its own record lists a doubt.", "RPBE": 1.79, "rev-vdW-DF2": 1.76, "HSE06": 1.88}]}, {"quantity": "the energy to take off AlBr₃(g), in eV", "methods_and_checks": ["r²SCAN+rVV10. Each value is one local removal from the lowest structure that a search found, with ligands from within 5 Å. What stays behind was only relaxed, so a value is an upper bound, and can jump by several eV between members with the atom that was within reach and how well its hole heals. All the methods share those structures, so their agreement doesn't make such a jump a trend in etching. None has been checked against a measurement. RPBE, rev-vdW-DF2 and HSE06 are single points on the r²SCAN+rVV10 structures and lattice, and of those only rev-vdW-DF2 has dispersion. The cell keeps the untreated lattice, so a modified layer can be strained. Energies have no zero-point, thermal or spin–orbit terms, and none is a barrier."], "members": [{"member": "6.0 per nm², or 1/2 for each (1×1) cell of the unreconstructed face", "note": "Bonds cut: 3 Al–O and 2 Al–Br. It had 1 of its 3 ligands, and took 2 from other atoms. Its own record lists a doubt.", "RPBE": 2.83, "rev-vdW-DF2": 4.61, "HSE06": 4.02}, {"member": "9.0 per nm², or 3/4 for each (1×1) cell of the unreconstructed face", "note": "Bonds cut: 2 Al–O and 1 Al–Br. It had 2 of its 3 ligands, and took 1 from other atoms. With the rest in its lowest known form it would be 2.50 eV in r²SCAN+rVV10. Its own record lists a doubt.", "RPBE": 0.8, "rev-vdW-DF2": 2.71, "HSE06": 2.08}]}]}